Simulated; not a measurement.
{"series": "On CuCl(110), one Cu atom takes one NMe₃ after another", "what_changes": "their number", "about": "These values are gathered from the members' own records, and the series may have further members that aren't given here. A pair of members is compared in the methods that have both. The methods disagree on it if two put it in opposite orders, each by more than any stated margin, and it's otherwise too close to tell if one is within that margin. Signs are counted likewise. A percentage is null where the mean size is within the margin. Agreement between methods doesn't show that they're right.", "quantities": [{"quantity": "the energy to take up the last ligand, in eV"}, {"quantity": "the energy for the atom to leave with its ligands, in eV"}, {"quantity": "the energy of the whole removal from this site, in eV"}, {"quantity": "the energy of the whole removal from the bulk crystal, in eV", "methods_and_checks": ["A model of a step in thermal atomic layer etching. Materials and reagents are varied systematically, so this pair needn't be a known or workable etch. Each value is the energy of its equation's right side less the left, so a large positive one is a very unfavourable step. What isn't in square brackets is a gas. Each gas is the one written molecule, though some would condense or form dimers, as those of Al and Ga do strongly. Plane-wave PAW DFT, with no zero-point terms. Learned potentials proposed the structures, r²SCAN+rVV10 converged them, and any other method is a single point on those. RPBE has no dispersion term, so can put a state that dispersion binds, as it does a large adsorbed molecule, far too high. This sort of step hasn't been checked against measurements on surfaces. With two or more ligands on the atom, one search alone can miss a far lower form. "], "agreement": {"margin": 0.03, "all methods but RPBE": {"on_each_pair's_order": {"agree": 1, "disagree": 0}}, "all methods": {"on_each_pair's_order": {"agree": 0, "disagree": 1}}, "HSE06-D3(BJ) against r²SCAN+rVV10": {"on_each_pair's_order": {"agree": 1, "disagree": 0}, "mean_difference": 0.265, "mean_absolute_difference_as_percent_of_the_mean_size": 91.4}, "rev-vdW-DF2 against r²SCAN+rVV10": {"on_each_pair's_order": {"agree": 1, "disagree": 0}, "mean_difference": -0.14, "mean_absolute_difference_as_percent_of_the_mean_size": 48.3}, "ωB97M-V against r²SCAN+rVV10": {"on_each_pair's_order": {"agree": 1, "disagree": 0}, "mean_difference": -0.01, "mean_absolute_difference_as_percent_of_the_mean_size": 3.4}, "RPBE against r²SCAN+rVV10": {"on_each_pair's_order": {"agree": 0, "disagree": 1}, "mean_difference": -0.395, "mean_absolute_difference_as_percent_of_the_mean_size": 136.2}}}]}